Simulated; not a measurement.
{"material": "R32 Ni₃Se₂(10-11) on I4/mmm Ba₄As₂O(001)", "family": "metals on semiconductors and insulators", "design": {"substrate": "Ba4As2O", "film": "Ni3Se2", "fit": 1}, "method": "One abrupt interface between two stoichiometric slabs in vacuum, at 0 K, with the film strained to the substrate. Indices are on the axes of each space group's standard setting. Each crystal was relaxed beforehand in r²SCAN+rVV10 in VASP. The learned potential PET-MAD ranked its faces and endings, and with D3 chose the arrangement, and but for magnetic metals and some other magnets set the film's thinning and inner displacements and each slab's far face, which DFT holds as they are. r²SCAN+rVV10 in our DFT code (PAW, 480 eV, dipole correction) relaxed up to 6 Å on each side of the interface, and the same atoms of each slab alone, for up to three pairs of endings. The values are those of the pair with the highest work of separation less the cost of its two cuts, which is the potential's less what the bare slabs gain in DFT. Band edges are those of the unstrained bulk crystals in HSE06, plus any spin–orbit shift from r²SCAN in VASP, lined up by the atoms' potentials in each slab's middle, and followed to the interface along any field there.", "check_against_measurements": {"summary": "The barriers were compared with published measurements on 249 pairs, whatever face was measured and with a pair's two barriers related by its measured gap, and were 0.45 eV off for electrons and 0.53 for holes (root mean square), with the largest misses on wide gaps. Their differences between two substrates under one metal beat predicting none, though for electrons only narrowly without the gaps of over 5 eV, but those between two metals on one substrate didn't: they were 0.44 eV off against 0.38, though 70% of those measured at 0.2 eV or more had the right sign. The works were compared with those of 62 pairs, mostly from liquid drops on ceramics or glass and then raised by 28% (the median by which the solid metals' calculated surface energies exceed their liquids' measured surface tensions), and were 0.76 J/m² too high on average, most of all on nitrides, SiC and diamond, and their differences were worse than predicting none (1.04 against 0.54 J/m²). The dipole is unchecked. Where two metals' barriers were calculated to differ by 0.65 eV or more, the measured difference was typically a third of that, so a ranking of metals is the calculation's, and may not hold in real contacts. The 25 electron barriers that were calculated at 0.6 eV or less, with 1.5 eV or more for holes, were 0.5 eV too low on average. About a fifth of the library was added after this comparison: most of its magnets, ordered alloys and semimetals, every crystal of over 24 atoms, and those with Pr, Nd or a noble gas. Eleven electron barriers with those metals, seven of them Cr's, were then 0.77 eV off, or 0.43 without Cr on BN, which was 2.2 eV too low. Three more were stopped unfinished.", "properties": {"electron barrier": {"bar": "missed, with an error in a change of substrate of 0.63 eV, against a bar of 0.40 and 1.31 for predicting no change", "least_change_taken_as_resolved": "0.65 eV"}, "hole barrier": {"bar": "missed, with an error in a change of substrate of 0.80 eV, against a bar of 0.40 and 1.71 for predicting no change", "least_change_taken_as_resolved": "0.8 eV"}}, "failed": {"a barrier's change between two metals on one substrate": "an error of 0.44 eV, against a bar of 0.40 and 0.38 for predicting no change", "work of separation": "an error in a change of 1.04 J/m², against a bar of 0.45 and 0.54 for predicting no change"}}, "known_limit": "Against measurements of liquid metals on crystals with a gap, this method's works of separation did worse than predicting no change. They are those of ideal, clean faces, and can be many times the measured ones, above all on diamond, SiC and nitrides. Our DFT code often warns that a k-mesh, which is shifted off Γ, lacks the crystal's symmetry. For 107 bulk crystals with that warning, the HSE06 gaps were within 0.1 eV of VASP's. Its effect on the slabs is untested.", "warnings": ["Nothing tests how far the two crystals would react in time, or whether this interface could be grown. Other faces, endings or oxygen contents can give very different values."], "caution": "Some of these results are doubtful; see the notes after them.", "substrate": {"formula": "Ba4As2O", "space_group": "I4/mmm", "lattice_lengths_A": [5.136, 5.136, 17.242], "face": "(001)", "cells_in_the_ending": 1, "outer_planes_before_relaxing": "Ba, As at 0.7 Å", "on_the_relaxed_bare_face": "each element's outermost atom lies at a depth of 0.0 Å for Ba, 0.7 Å for As and 2.5 Å for O", "hse06_gap_eV": 1.13, "r2scan_rvv10_gap_without_spin_orbit_coupling_eV": 0.94, "spin_orbit_coupling_included": true, "bare_ionisation_energy_eV": 3.28, "bare_electron_affinity_eV": 2.15}, "film": {"formula": "Ni3Se2", "space_group": "R32", "lattice_lengths_A": [5.96, 5.96, 7.173], "face": "(10-11)", "cells_in_the_ending": 1, "outer_planes_before_relaxing": "NiSe, Ni at 1.1 Å, NiSe at 2.1 Å", "on_the_relaxed_bare_face": "each element's outermost atom lies at a depth of 0.0 Å for Se and 0.3 Å for Ni", "note": "The lattice lengths are the unstrained crystal's, and the bare levels the strained film's.", "bare_work_function_eV": 4.65}, "fit": "8 cells of Ni₃Se₂(10-11) on 5 of Ba₄As₂O(001), with [1-210] along [2-10], in 131.9 Å² and 225 atoms; the film is strained by −2.5% and −3.6% in the plane and +3.2% along its normal", "values": {"electron_barrier_eV": 1.14, "hole_barrier_eV": -0.01, "work_of_separation_J_per_m2": 0.88, "shortest_distance_across_A": 2.25, "interface_dipole_eV": 1.36}, "standard_errors": {"electron_barrier_eV": 0.2, "hole_barrier_eV": 0.2, "interface_dipole_eV": 0.2}, "definitions": {"electron_barrier_eV": "The substrate's conduction edge less the Fermi level.", "hole_barrier_eV": "The Fermi level less the substrate's valence edge.", "work_of_separation_J_per_m2": "The energy to part the interface into two relaxed slabs, with the film still strained.", "shortest_distance_across_A": "The shortest distance between an atom of the substrate and one of the film.", "interface_dipole_eV": "How far joining raises the film's levels against the substrate's, from where a common vacuum level puts them.", "standard_errors": "Rough allowances for tied endings, a field in a slab, charge in r²SCAN's bands or a semimetal's gap on the k-mesh. They aren't statistical, and leave out the method's own error."}, "search": ["the learned potential PET-MAD, with D3's dispersion, relaxed 32 placings, and has a work of separation of 0.99 J/m² for this one", "Ba₄As₂O ends, before relaxing and in one cell of its face, in Ba, As at 0.7 Å", "Ni₃Se₂ ends, before relaxing and in one cell of its face, in NiSe, Ni at 1.1 Å, NiSe at 2.1 Å", "Ni₃Se₂ is chiral, and the search may have laid it in either hand"], "other_endings": [], "bonding": "shortest distance across 2.25 Å (Ni–As, the film's atom first); contacts within 1.17 times their covalent radii and 0.7 Å of both atoms' shortest: Ni–As 2.3 per nm² at 2.25–2.28 Å, Ni–Ba 7.6 per nm² at 2.85–3.87 Å, Se–Ba 9.1 per nm² at 3.14–3.84 Å", "structure": {"cell_A": [[5.136, 10.272, 0.0], [-10.272, 5.136, 0.0], [0.0, 0.0, 50.4]], "symbols": "Ba As Ba Ba O As Ba Ba As Ba Ba O As Ba Ba As Ba Ba O As Ba Ba As Ba Ba O As Ba Ba As Ba Ba O As Ba Ba As Ba Ba O As Ba Ba As Ba Ba O As Ba Ba As Ba Ba O As Ba Ba As Ba Ba O As Ba Ba As Ba Ba O As Ba Ba As Ba Ba O As Ba Ba As Ba Ba O As Ba Ba As Ba Ba O As Ba Ba As Ba Ba O As Ba Ba As Ba Ba O As Ba Se Ni Ni Ni Se Se Ni Ni Ni Se Se Ni Ni Ni Se Se Ni Ni Ni Se Se Ni Ni Ni Se Se Ni Ni Ni Se Se Ni Ni Ni Se Se Ni Ni Ni Se Se Ni Ni Ni Se Se Ni Ni Ni Se Se Ni Ni Ni Se Se Ni Ni Ni Se Se Ni Ni Ni Se Se Ni Ni Ni Se Se Ni Ni Ni Se Se Ni Ni Ni Se Se Ni Ni Ni Se Se Ni Ni Ni Se Se Ni Ni Ni Se Se Ni Ni Ni Se Se Ni Ni Ni Se Se Ni Ni Ni Se Se Ni Ni Ni Se Se Ni Ni Ni Se", "substrate_atoms": 105, "positions_from_the_learned_potential_A": [[-5.13, 5.15, 6.61], [-2.57, 7.7, 7.34], [-2.57, 5.14, 9.59], [-5.14, 7.71, 9.59], [-5.13, 5.14, 9.17], [-2.57, 7.7, 12.08], [-5.14, 5.14, 12.76], [-2.57, 7.7, 15.34], [-5.14, 5.14, 16.02], [-5.14, 7.7, 18.36], [-2.57, 5.14, 18.36], [-2.57, 7.7, 18.36], [-5.14, 5.14, 20.7], [-2.57, 7.7, 21.38], [-5.14, 5.14, 23.96], [-2.57, 7.7, 24.64], [-2.6, 5.15, 27.01], [-5.1, 7.71, 26.89], [-5.15, 5.13, 26.52], [-2.72, 7.58, 29.34], [-5.4, 5.97, 30.61], [-5.13, 10.29, 6.61], [-2.57, 12.84, 7.34], [-2.57, 10.27, 9.59], [-5.14, 12.85, 9.59], [-5.13, 10.28, 9.17], [-2.57, 12.84, 12.08], [-5.14, 10.27, 12.76], [-2.57, 12.84, 15.34], [-5.14, 10.27, 16.02], [-5.14, 12.84, 18.36], [-2.57, 10.27, 18.36], [-2.57, 12.84, 18.36], [-5.14, 10.27, 20.7], [-2.57, 12.84, 21.38], [-5.14, 10.27, 23.96], [-2.57, 12.84, 24.64], [-2.52, 10.28, 27.13], [-5.13, 12.83, 26.98], [-5.1, 10.27, 26.65], [-2.5, 12.95, 29.25], [-5.51, 10.15, 30.23], [0.0, 0.01, 6.61], [-7.71, 7.7, 7.34], [-7.71, 5.14, 9.59], [-0.0, 2.57, 9.59], [-10.27, 5.14, 9.17], [-7.7, 7.7, 12.08], [0.0, 0.0, 12.76], [-7.7, 7.7, 15.34], [0.0, 0.0, 16.02], [0.0, 2.57, 18.36], [-7.7, 5.14, 18.36], [-7.7, 7.7, 18.36], [0.0, 0.0, 20.7], [-7.7, 7.7, 21.38], [0.0, 0.0, 23.96], [-7.7, 7.7, 24.64], [-7.68, 5.15, 26.96], [-0.0, 2.55, 26.82], [-5.14, 15.37, 26.6], [-7.76, 7.76, 29.15], [-10.0, 5.07, 30.32], [0.0, 5.15, 6.61], [2.56, 7.7, 7.34], [2.57, 5.14, 9.59], [-0.0, 7.71, 9.59], [0.0, 5.14, 9.17], [2.57, 7.7, 12.08], [0.0, 5.14, 12.76], [2.57, 7.7, 15.34], [0.0, 5.14, 16.02], [0.0, 7.7, 18.36], [2.57, 5.14, 18.36], [2.57, 7.7, 18.36], [0.0, 5.14, 20.7], [2.57, 7.7, 21.38], [0.0, 5.14, 23.96], [2.57, 7.7, 24.64], [2.55, 5.14, 26.93], [-0.0, 7.73, 27.24], [-0.02, 5.2, 26.67], [2.72, 7.63, 29.49], [-0.19, 4.56, 30.22], [0.0, 10.29, 6.61], [-2.57, 2.57, 7.34], [2.57, 10.27, 9.59], [-5.14, 2.57, 9.59], [0.0, 10.28, 9.17], [-2.57, 2.57, 12.08], [0.0, 10.27, 12.76], [-2.57, 2.57, 15.34], [0.0, 10.27, 16.02], [-5.14, 2.57, 18.36], [2.57, 10.27, 18.36], [-2.57, 2.57, 18.36], [0.0, 10.27, 20.7], [-2.57, 2.57, 21.38], [0.0, 10.27, 23.96], [-2.57, 2.57, 24.64], [2.55, 10.22, 27.09], [-5.1, 2.58, 26.93], [-0.01, 10.25, 26.57], [-2.38, 2.54, 29.06], [0.38, 11.9, 30.89], [-4.01, 14.7, 43.79], [2.66, 10.5, 43.41], [4.36, 8.97, 42.56], [0.14, 2.36, 41.44], [3.74, 10.89, 41.39], [-4.12, 14.84, 39.35], [2.69, 10.69, 39.29], [4.27, 9.06, 38.22], [0.1, 2.36, 37.14], [3.65, 10.96, 37.07], [-4.24, 14.85, 34.98], [2.66, 10.71, 34.93], [4.17, 9.18, 33.69], [-3.39, 12.71, 31.32], [3.12, 11.06, 32.37], [-6.58, 9.56, 43.79], [0.1, 5.36, 43.41], [1.79, 3.84, 42.56], [2.71, 7.5, 41.44], [1.17, 5.76, 41.39], [-6.69, 9.71, 39.35], [0.13, 5.55, 39.29], [1.7, 3.92, 38.22], [2.68, 7.48, 37.13], [1.1, 5.8, 37.07], [-6.73, 9.75, 34.96], [0.06, 5.49, 34.99], [1.58, 3.9, 33.84], [-6.46, 8.48, 33.02], [1.1, 5.93, 32.75], [2.41, 8.28, 43.79], [-1.19, 9.22, 43.41], [0.5, 7.69, 42.56], [1.42, 11.35, 41.44], [-0.11, 9.61, 41.39], [2.3, 8.42, 39.35], [-1.16, 9.4, 39.29], [0.42, 7.78, 38.22], [1.37, 11.35, 37.14], [-0.2, 9.66, 37.08], [2.28, 8.45, 35.02], [-1.24, 9.35, 35.0], [0.33, 7.73, 33.98], [2.75, 7.4, 31.77], [-0.63, 9.44, 32.7], [1.12, 12.13, 43.79], [-2.47, 13.07, 43.41], [-0.78, 11.54, 42.56], [-5.0, 4.93, 41.44], [-1.39, 13.46, 41.39], [1.01, 12.27, 39.35], [-2.44, 13.25, 39.29], [-0.87, 11.63, 38.22], [-5.05, 4.91, 37.17], [-1.5, 13.52, 37.09], [0.9, 12.23, 35.0], [-2.54, 13.24, 35.01], [-1.02, 11.54, 33.89], [1.76, 9.33, 32.87], [-1.83, 13.44, 32.78], [-0.16, 3.14, 43.79], [-3.76, 4.08, 43.41], [-2.06, 2.55, 42.56], [-1.15, 6.21, 41.44], [-2.68, 4.47, 41.39], [-0.27, 3.29, 39.35], [-3.73, 4.27, 39.29], [-2.15, 2.64, 38.22], [-1.18, 6.17, 37.17], [-2.75, 4.52, 37.12], [-0.37, 3.21, 34.99], [-3.76, 4.21, 35.1], [-2.35, 2.65, 33.79], [-0.15, 1.46, 33.4], [-2.86, 4.52, 32.5], [-1.44, 7.0, 43.79], [-5.04, 7.93, 43.41], [-3.35, 6.4, 42.56], [-2.43, 10.06, 41.44], [-3.96, 8.33, 41.39], [-1.55, 7.14, 39.35], [-5.01, 8.12, 39.29], [-3.43, 6.49, 38.22], [-2.48, 10.06, 37.14], [-4.04, 8.38, 37.09], [-1.67, 7.07, 35.07], [-5.0, 8.12, 35.0], [-3.53, 6.39, 33.83], [-1.26, 6.19, 32.89], [-4.18, 8.36, 32.68], [-2.73, 10.85, 43.79], [-6.32, 11.79, 43.41], [-4.63, 10.26, 42.56], [-3.71, 13.92, 41.44], [-5.25, 12.18, 41.39], [-2.84, 10.99, 39.35], [-6.29, 11.97, 39.29], [-4.72, 10.34, 38.22], [-3.78, 13.93, 37.13], [-5.34, 12.23, 37.06], [-2.95, 10.94, 35.02], [-6.27, 12.05, 34.83], [-4.78, 10.34, 33.75], [-2.19, 8.08, 31.49], [-5.33, 12.39, 32.57], [-5.3, 5.71, 43.79], [-8.89, 6.65, 43.41], [-7.2, 5.12, 42.56], [-6.28, 8.78, 41.44], [-7.81, 7.04, 41.39], [-5.41, 5.85, 39.35], [-8.86, 6.83, 39.29], [-7.29, 5.21, 38.22], [-6.32, 8.81, 37.12], [-7.86, 7.12, 37.12], [-5.47, 5.83, 35.04], [-8.8, 6.84, 35.07], [-7.39, 5.18, 33.87], [-5.11, 4.49, 33.1], [-8.2, 7.02, 32.63]], "relaxed_positions_A": [[-5.13, 5.15, 6.61], [-2.57, 7.7, 7.34], [-2.57, 5.14, 9.59], [-5.14, 7.71, 9.59], [-5.13, 5.14, 9.17], [-2.57, 7.7, 12.08], [-5.14, 5.14, 12.76], [-2.57, 7.7, 15.34], [-5.14, 5.14, 16.02], [-5.14, 7.7, 18.36], [-2.57, 5.14, 18.36], [-2.57, 7.7, 18.36], [-5.14, 5.14, 20.7], [-2.57, 7.7, 21.38], [-5.14, 5.14, 23.96], [-2.57, 7.7, 24.64], [-2.6, 5.11, 26.98], [-5.12, 7.68, 26.87], [-5.16, 5.11, 26.54], [-2.7, 7.55, 29.35], [-5.43, 6.01, 30.6], [-5.13, 10.29, 6.61], [-2.57, 12.84, 7.34], [-2.57, 10.27, 9.59], [-5.14, 12.85, 9.59], [-5.13, 10.28, 9.17], [-2.57, 12.84, 12.08], [-5.14, 10.27, 12.76], [-2.57, 12.84, 15.34], [-5.14, 10.27, 16.02], [-5.14, 12.84, 18.36], [-2.57, 10.27, 18.36], [-2.57, 12.84, 18.36], [-5.14, 10.27, 20.7], [-2.57, 12.84, 21.38], [-5.14, 10.27, 23.96], [-2.57, 12.84, 24.64], [-2.5, 10.26, 27.09], [-5.11, 12.84, 26.89], [-5.08, 10.25, 26.83], [-2.57, 12.93, 29.27], [-5.26, 10.23, 30.06], [0.0, 0.01, 6.61], [-7.71, 7.7, 7.34], [-7.71, 5.14, 9.59], [-0.0, 2.57, 9.59], [-10.27, 5.14, 9.17], [-7.7, 7.7, 12.08], [0.0, 0.0, 12.76], [-7.7, 7.7, 15.34], [0.0, 0.0, 16.02], [0.0, 2.57, 18.36], [-7.7, 5.14, 18.36], [-7.7, 7.7, 18.36], [0.0, 0.0, 20.7], [-7.7, 7.7, 21.38], [0.0, 0.0, 23.96], [-7.7, 7.7, 24.64], [-7.68, 5.15, 26.95], [0.02, 2.55, 26.81], [-5.15, 15.39, 26.67], [-7.74, 7.77, 29.15], [-10.17, 5.12, 30.22], [0.0, 5.15, 6.61], [2.56, 7.7, 7.34], [2.57, 5.14, 9.59], [-0.0, 7.71, 9.59], [0.0, 5.14, 9.17], [2.57, 7.7, 12.08], [0.0, 5.14, 12.76], [2.57, 7.7, 15.34], [0.0, 5.14, 16.02], [0.0, 7.7, 18.36], [2.57, 5.14, 18.36], [2.57, 7.7, 18.36], [0.0, 5.14, 20.7], [2.57, 7.7, 21.38], [0.0, 5.14, 23.96], [2.57, 7.7, 24.64], [2.56, 5.14, 26.91], [-0.0, 7.74, 27.18], [-0.01, 5.2, 26.82], [2.7, 7.56, 29.4], [-0.09, 4.71, 30.05], [0.0, 10.29, 6.61], [-2.57, 2.57, 7.34], [2.57, 10.27, 9.59], [-5.14, 2.57, 9.59], [0.0, 10.28, 9.17], [-2.57, 2.57, 12.08], [0.0, 10.27, 12.76], [-2.57, 2.57, 15.34], [0.0, 10.27, 16.02], [-5.14, 2.57, 18.36], [2.57, 10.27, 18.36], [-2.57, 2.57, 18.36], [0.0, 10.27, 20.7], [-2.57, 2.57, 21.38], [0.0, 10.27, 23.96], [-2.57, 2.57, 24.64], [2.55, 10.24, 27.05], [-5.09, 2.57, 26.95], [0.01, 10.27, 26.55], [-2.31, 2.53, 29.1], [0.53, 12.03, 31.07], [-4.04, 14.66, 43.77], [2.64, 10.46, 43.39], [4.33, 8.93, 42.54], [0.11, 2.32, 41.41], [3.72, 10.85, 41.37], [-4.15, 14.8, 39.33], [2.67, 10.64, 39.27], [4.25, 9.01, 38.2], [0.08, 2.32, 37.13], [3.62, 10.92, 37.04], [-4.27, 14.82, 35.0], [2.54, 10.64, 34.93], [4.11, 9.05, 33.73], [-3.41, 12.83, 31.35], [3.32, 11.0, 32.67], [-6.6, 9.52, 43.77], [0.07, 5.32, 43.39], [1.77, 3.79, 42.54], [2.68, 7.45, 41.41], [1.15, 5.71, 41.37], [-6.71, 9.66, 39.33], [0.1, 5.51, 39.27], [1.68, 3.88, 38.2], [2.66, 7.44, 37.13], [1.07, 5.78, 37.06], [-6.79, 9.72, 34.95], [0.04, 5.54, 34.96], [1.57, 3.91, 33.82], [-6.47, 8.56, 32.92], [1.04, 5.93, 32.71], [2.38, 8.24, 43.77], [-1.21, 9.17, 43.39], [0.48, 7.64, 42.54], [1.4, 11.3, 41.41], [-0.13, 9.57, 41.37], [2.27, 8.38, 39.33], [-1.18, 9.36, 39.27], [0.39, 7.73, 38.2], [1.35, 11.31, 37.12], [-0.23, 9.63, 37.06], [2.21, 8.38, 35.02], [-1.3, 9.36, 34.98], [0.29, 7.75, 33.91], [2.67, 7.36, 31.67], [-0.64, 9.52, 32.7], [1.1, 12.09, 43.77], [-2.49, 13.02, 43.39], [-0.8, 11.5, 42.54], [-5.02, 4.88, 41.41], [-1.42, 13.42, 41.37], [0.99, 12.23, 39.33], [-2.47, 13.21, 39.27], [-0.89, 11.58, 38.2], [-5.06, 4.89, 37.14], [-1.51, 13.49, 37.07], [0.85, 12.22, 34.99], [-2.6, 13.22, 35.02], [-1.09, 11.54, 33.93], [1.75, 9.3, 32.79], [-1.84, 13.45, 32.82], [-0.18, 3.1, 43.77], [-3.78, 4.04, 43.39], [-2.09, 2.51, 42.54], [-1.17, 6.17, 41.41], [-2.7, 4.43, 41.37], [-0.29, 3.24, 39.33], [-3.75, 4.22, 39.27], [-2.17, 2.59, 38.2], [-1.2, 6.15, 37.15], [-2.79, 4.49, 37.07], [-0.37, 3.29, 35.01], [-3.81, 4.23, 35.02], [-2.33, 2.62, 33.89], [-0.08, 2.2, 32.98], [-2.91, 4.5, 32.64], [-1.47, 6.95, 43.77], [-5.06, 7.89, 43.39], [-3.37, 6.36, 42.54], [-2.45, 10.02, 41.41], [-3.98, 8.28, 41.37], [-1.58, 7.09, 39.33], [-5.03, 8.07, 39.27], [-3.46, 6.45, 38.2], [-2.51, 10.03, 37.13], [-4.08, 8.34, 37.07], [-1.69, 7.08, 35.05], [-5.07, 8.13, 34.96], [-3.57, 6.45, 33.82], [-1.31, 6.21, 32.85], [-4.19, 8.42, 32.66], [-2.75, 10.8, 43.77], [-6.35, 11.74, 43.39], [-4.65, 10.21, 42.54], [-3.74, 13.87, 41.41], [-5.27, 12.13, 41.37], [-2.86, 10.95, 39.33], [-6.32, 11.93, 39.27], [-4.74, 10.3, 38.2], [-3.8, 13.89, 37.13], [-5.36, 12.2, 37.06], [-3.02, 10.93, 35.02], [-6.34, 11.99, 34.9], [-4.85, 10.36, 33.75], [-2.19, 8.13, 31.49], [-5.38, 12.35, 32.54], [-5.32, 5.67, 43.77], [-8.91, 6.6, 43.39], [-7.22, 5.08, 42.54], [-6.31, 8.74, 41.41], [-7.84, 7.0, 41.37], [-5.43, 5.81, 39.33], [-8.89, 6.79, 39.27], [-7.31, 5.16, 38.2], [-6.35, 8.76, 37.11], [-7.91, 7.07, 37.05], [-5.51, 5.86, 35.02], [-8.93, 6.82, 34.97], [-7.45, 5.18, 33.88], [-5.19, 4.58, 33.06], [-8.15, 7.04, 32.58]], "largest_force_eV_per_A": 0.052}, "notes_on_the_results": {"warnings": ["The Fermi level has reached r²SCAN's own valence band, whose carriers hold it back, so the barriers are less sure. The edges are read just behind the relaxed atoms.", "A negative barrier's size isn't reliable, since the edges were corrected after the charge had settled, and the k-mesh misses the band's extremum. It means that there is little or no barrier, and that the other is about the gap.", "The joined cell has rearranged, moving an atom of Ba in Ba₄As₂O by 2.1 Å and an atom of Ni in Ni₃Se₂ by 2.3 Å, and another search could end elsewhere.", "The crystals have begun to react or mix, and the values include that. These atoms have lost at least half of their shortest bonds to their own crystal, and are bonded to the other: 1 Ba of Ba₄As₂O (from O to Ni), 1 Ba of Ba₄As₂O (from O to Se) and 3 Ni of Ni₃Se₂ (from Ni to As)."]}, "run_times": ["structure search with the learned potential PET-MAD and D3 (225 atoms): 400 s on 16 vCPUs (AMD EPYC).", "r²SCAN+rVV10 potentials and edges of a bulk crystal in our DFT code (7 atoms): 6 s on 16 vCPUs (AMD EPYC).", "HSE06 band edges of a bulk crystal in our DFT code (7 atoms): 10 s on 16 vCPUs (AMD EPYC).", "r²SCAN+rVV10 relaxation of a slab in our DFT code, 3 runs (105 to 225 atoms): 155 to 1,763 s each on 16 vCPUs (AMD EPYC, Intel Xeon).", "r²SCAN+rVV10 single point of a slab in our DFT code (225 atoms): 805 s on 60 vCPUs (Intel Xeon).", "r²SCAN+rVV10 single point of a slab in our DFT code, 2 runs (105 to 120 atoms): 331 to 392 s each on 16 vCPUs (AMD EPYC, Intel Xeon)."]}